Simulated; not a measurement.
{"formula": "K3RaI4", "space_group": "P6_3/mmc", "property": "Bader charges", "method": {"name": "r²SCAN+rVV10, with Bader's analysis of the density", "program": "our DFT code", "known_error": "In our tests on over 100 crystals, our DFT code's and VASP's mean charges of an element differed by 0.01 e in the median, and by about 0.3 e at most, in perchlorates, where our DFT code's match a calculation with all the electrons."}, "notes": ["A Bader charge is not an oxidation state: in a salt it's usually smaller, and in an alloy it also counts how the atoms share the space.", "Our own script averages the atoms' charges, and gives any maximum of the density on a bond between two like atoms of a non-metal or metalloid to those atoms.", "Electrons between the atoms, as in an electride, count as an atom's unless the density has a maximum there.", "The values leave out spin–orbit coupling.", "The remaining notes are on the crystal's structure and ground state.", "Nearly all the compounds of Ra from which the hull is built are copies of like elements' compounds, so a missing competing phase is likelier than usual.", "Without a U, r²SCAN+rVV10 can turn an insulating oxide or halide with moments into a metal.", "r²SCAN+rVV10 can give a metal moments that are too large, or that the real one lacks, and can choose the wrong order."], "caution": "The crystal's structure or ground state is in some doubt; see the notes after the results.", "structure": {"cell": {"a": 4.872, "c": 34.361}, "sites": [["K", "2a", 0, 0, 0], ["K", "4f", "1/3", "2/3", 0.6199], ["Ra", "2c", "1/3", "2/3", 0.25], ["I", "4e", 0, 0, 0.1791], ["I", "4f", "1/3", "2/3", 0.06]], "relaxed_in": "r²SCAN+rVV10", "starting_structure": "a guess, made by putting other elements into another crystal's structure, with its cell estimated from like compounds, by learned potentials and a fit to DFT's volumes"}, "values": {"mean_charges_e": {"K": 0.82, "Ra": 1.02, "I": -0.85}, "mean_basin_volumes_Å3": {"K": 22.6, "Ra": 44.5, "I": 59.6}, "electrons_outside_the_atoms_per_formula_unit": 0.09}, "ground_state": {"method": "r²SCAN+rVV10", "program": "our DFT code", "energy_above_hull_meV_per_atom": 22, "magnetic_order": "ferromagnetic", "kind_of_order_is_decided_in_this_method": false}, "notes_on_the_results": {"notes": ["The density has maxima away from the nuclei, whose 0.09 electrons per formula unit belong to no atom.", "The remaining notes are on the crystal's structure and ground state.", "The magnetic order is undecided, since the lowest states are too close to rank with confidence."]}, "run_times": {"this_property": ["Our DFT code, r²SCAN+rVV10 single point with Bader charges (16 atoms, 200 k-points, spin-polarised): 2.4 min on 16 vCPUs (Intel Xeon)."]}}